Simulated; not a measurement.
{"material": "C2/c Pd₅B₂(201) on P-3m1 BaMg₂Bi₂(10-11)", "family": "metals on semiconductors and insulators", "design": {"substrate": "BaMg2Bi2", "film": "Pd5B2", "fit": 1}, "method": "One abrupt interface between two stoichiometric slabs in vacuum, at 0 K, with the film strained to the substrate. Indices are on the axes of each space group's standard setting. Each crystal was relaxed beforehand in r²SCAN+rVV10 in VASP. The learned potential PET-MAD ranked its faces and endings, and with D3 chose the arrangement, and but for magnetic metals and some other magnets set the film's thinning and inner displacements and each slab's far face, which DFT holds as they are. r²SCAN+rVV10 in our DFT code (PAW, 480 eV, dipole correction) relaxed up to 6 Å on each side of the interface, and the same atoms of each slab alone, for up to three pairs of endings. The values are those of the pair with the highest work of separation less the cost of its two cuts, which is the potential's less what the bare slabs gain in DFT. Band edges are those of the unstrained bulk crystals in HSE06, plus any spin–orbit shift, lined up by the atoms' potentials in each slab's middle, and followed to the interface along any field there. The spin–orbit shifts of BaMg₂Bi₂ are HSE06's own, on that build. They're how far the whole zone's edges move, against the mean potential, when the coupling is turned on.", "check_against_measurements": {"summary": "The barriers were compared with published measurements on 249 pairs, whatever face was measured and with a pair's two barriers related by its measured gap, and were 0.45 eV off for electrons and 0.53 for holes (root mean square), with the largest misses on wide gaps. Their differences between two substrates under one metal beat predicting none, though for electrons only narrowly without the gaps of over 5 eV, but those between two metals on one substrate didn't: they were 0.44 eV off against 0.38, though 70% of those measured at 0.2 eV or more had the right sign. The works were compared with those of 62 pairs, mostly from liquid drops on ceramics or glass and then raised by 28% (the median by which the solid metals' calculated surface energies exceed their liquids' measured surface tensions), and were 0.76 J/m² too high on average, most of all on nitrides, SiC and diamond, and their differences were worse than predicting none (1.04 against 0.54 J/m²). The dipole is unchecked. Where two metals' barriers were calculated to differ by 0.65 eV or more, the measured difference was typically a third of that, so a ranking of metals is the calculation's, and may not hold in real contacts. The 25 electron barriers that were calculated at 0.6 eV or less, with 1.5 eV or more for holes, were 0.5 eV too low on average. About a fifth of the library was added after this comparison: most of its magnets, ordered alloys and semimetals, every crystal of over 24 atoms, and those with Pr, Nd or a noble gas. Eleven electron barriers with those metals, seven of them Cr's, were then 0.77 eV off, or 0.43 without Cr on BN, which was 2.2 eV too low. Three more were stopped unfinished.", "properties": {"electron barrier": {"bar": "missed, with an error in a change of substrate of 0.63 eV, against a bar of 0.40 and 1.31 for predicting no change", "least_change_taken_as_resolved": "0.65 eV"}, "hole barrier": {"bar": "missed, with an error in a change of substrate of 0.80 eV, against a bar of 0.40 and 1.71 for predicting no change", "least_change_taken_as_resolved": "0.8 eV"}}, "failed": {"a barrier's change between two metals on one substrate": "an error of 0.44 eV, against a bar of 0.40 and 0.38 for predicting no change", "work of separation": "an error in a change of 1.04 J/m², against a bar of 0.45 and 0.54 for predicting no change"}}, "known_limit": "Against measurements of liquid metals on crystals with a gap, this method's works of separation did worse than predicting no change. They are those of ideal, clean faces, and can be many times the measured ones, above all on diamond, SiC and nitrides.", "warnings": ["Nothing tests how far the two crystals would react in time, or whether this interface could be grown. Other faces, endings or oxygen contents can give very different values."], "caution": "Some of these results are doubtful; see the notes after them.", "substrate": {"formula": "BaMg2Bi2", "space_group": "P-3m1", "lattice_lengths_A": [4.86, 4.86, 8.248], "face": "(10-11)", "cells_in_the_ending": 1, "outer_planes_before_relaxing": "Mg, BaBi at 1.0 Å, Bi at 1.3 Å, Mg at 2.2 Å", "on_the_relaxed_bare_face": "each element's outermost atom lies at a depth of 0.0 Å for Mg, 0.3 Å for Bi and 0.6 Å for Ba", "hse06_gap_eV": 0.49, "r2scan_rvv10_gap_without_spin_orbit_coupling_eV": 1.05, "spin_orbit_coupling_included": true, "bare_ionisation_energy_eV": 3.27, "bare_electron_affinity_eV": 2.78}, "film": {"formula": "Pd5B2", "space_group": "C2/c", "lattice_lengths_A": [12.818, 4.963, 5.477], "face": "(201)", "cells_in_the_ending": 1, "outer_planes_before_relaxing": "Pd, Pd at 0.9 Å, Pd₃B at 1.4 Å, B at 1.6 Å", "on_the_relaxed_bare_face": "each element's outermost atom lies at a depth of 0.0 Å for Pd and 1.0 Å for B", "note": "The lattice lengths are the unstrained crystal's, and the bare levels the strained film's.", "bare_work_function_eV": 4.65}, "fit": "1 cell of Pd₅B₂(201) on 1 of BaMg₂Bi₂(10-11), with [010] along [1-210], in 45.0 Å² and 72 atoms; the film is strained by +3.7% and −2.1% in the plane and −0.4% along its normal", "values": {"electron_barrier_eV": null, "hole_barrier_eV": null, "work_of_separation_J_per_m2": 1.91, "shortest_distance_across_A": 2.54, "interface_dipole_eV": null}, "standard_errors": {"electron_barrier_eV": null, "hole_barrier_eV": null, "interface_dipole_eV": null}, "definitions": {"electron_barrier_eV": "The substrate's conduction edge less the Fermi level.", "hole_barrier_eV": "The Fermi level less the substrate's valence edge.", "work_of_separation_J_per_m2": "The energy to part the interface into two relaxed slabs, with the film still strained.", "shortest_distance_across_A": "The shortest distance between an atom of the substrate and one of the film.", "interface_dipole_eV": "How far joining raises the film's levels against the substrate's, from where a common vacuum level puts them.", "standard_errors": "Rough allowances for tied endings, a field in a slab, charge in r²SCAN's bands or a semimetal's gap on the k-mesh. They aren't statistical, and leave out the method's own error."}, "search": ["the learned potential PET-MAD, with D3's dispersion, relaxed 48 placings of 3 pairs of endings, and has a work of separation of 1.95 J/m² for this one", "BaMg₂Bi₂ ends, before relaxing and in one cell of its face, in Mg, BaBi at 1.0 Å, Bi at 1.3 Å, Mg at 2.2 Å", "Pd₅B₂ ends, before relaxing and in one cell of its face, in Pd, Pd at 0.9 Å, Pd₃B at 1.4 Å, B at 1.6 Å"], "other_endings": null, "bonding": "shortest distance across 2.54 Å (B–Mg, the film's atom first); contacts within 1.17 times their covalent radii and 0.7 Å of both atoms' shortest: B–Mg 2.2 per nm² at 2.54 Å, Pd–Mg 11.1 per nm² at 2.67–3.17 Å, Pd–Bi 8.9 per nm² at 2.70–3.24 Å, Pd–Ba 6.7 per nm² at 3.15–3.44 Å", "structure": {"cell_A": [[4.86, 0.0, 0.0], [-2.43, 9.26, 0.0], [0.0, 0.0, 46.08]], "symbols": "Mg Bi Ba Bi Mg Mg Bi Ba Bi Mg Mg Bi Ba Bi Mg Mg Bi Ba Bi Mg Mg Bi Ba Bi Mg Mg Bi Ba Bi Mg B Pd Pd Pd B Pd Pd B Pd Pd Pd B Pd Pd B Pd Pd Pd B Pd Pd B Pd Pd Pd B Pd Pd B Pd Pd Pd B Pd Pd B Pd Pd Pd B Pd Pd", "substrate_atoms": 30, "positions_from_the_learned_potential_A": [[2.43, 4.9, 7.01], [-0.0, 6.36, 7.3], [2.43, 8.95, 7.58], [2.43, 2.22, 7.83], [-0.0, 3.63, 8.73], [0.0, 6.78, 10.23], [2.43, 8.27, 11.08], [2.43, 1.61, 11.37], [-0.0, 4.19, 11.62], [2.43, 5.66, 12.45], [2.43, 8.73, 14.03], [2.43, 0.94, 14.86], [-0.0, 3.52, 15.12], [2.43, 6.1, 15.37], [0.0, 7.57, 16.2], [2.43, 1.38, 17.78], [0.0, 2.85, 18.61], [2.43, 5.43, 18.87], [-0.0, 8.02, 19.12], [0.0, 0.22, 19.95], [-0.0, 3.3, 21.53], [2.43, 4.76, 22.36], [0.01, 7.38, 22.52], [0.0, 0.67, 22.94], [2.43, 2.14, 23.66], [2.24, 5.14, 25.34], [-0.19, 6.67, 25.78], [2.38, 9.13, 26.69], [2.4, 2.44, 26.74], [-0.26, 4.33, 27.43], [0.46, 5.41, 38.86], [3.56, 1.66, 39.05], [1.78, 6.97, 38.97], [1.01, 3.37, 39.07], [0.35, 9.04, 38.57], [3.43, 4.74, 38.57], [-0.57, 7.33, 37.83], [2.53, 2.96, 37.7], [1.72, 9.01, 37.09], [1.19, 5.01, 36.95], [1.62, 1.1, 37.31], [2.42, 6.98, 36.91], [-0.56, 2.75, 36.57], [-1.35, 5.46, 35.72], [0.56, 1.2, 35.42], [1.22, 7.04, 35.18], [1.88, 2.96, 35.21], [-1.19, 8.41, 35.22], [0.5, 5.0, 34.87], [3.53, 0.74, 34.61], [-0.45, 3.4, 33.8], [0.06, 8.43, 33.49], [1.89, 4.98, 33.33], [1.17, 1.04, 33.25], [-0.56, 6.39, 33.2], [2.47, 2.9, 33.11], [1.98, 7.98, 32.71], [3.54, 1.44, 31.83], [3.03, 6.45, 31.5], [1.19, 2.97, 31.36], [-0.55, 8.41, 31.34], [3.58, 4.37, 31.28], [0.6, 1.0, 30.97], [1.07, 6.02, 30.84], [1.98, 8.75, 29.88], [0.24, 4.3, 29.9], [1.98, 0.9, 29.25], [-1.3, 6.46, 29.43], [-0.48, 2.41, 29.26], [0.04, 8.1, 29.27], [2.02, 4.08, 28.89], [1.1, 6.68, 28.17]], "relaxed_positions_A": [[2.43, 4.9, 7.01], [-0.0, 6.36, 7.3], [2.43, 8.95, 7.58], [2.43, 2.22, 7.83], [-0.0, 3.63, 8.73], [0.0, 6.78, 10.23], [2.43, 8.27, 11.08], [2.43, 1.61, 11.37], [0.0, 4.19, 11.62], [2.43, 5.66, 12.45], [2.43, 8.73, 14.03], [2.43, 0.94, 14.86], [0.0, 3.52, 15.12], [2.43, 6.1, 15.37], [0.0, 7.57, 16.2], [2.43, 1.38, 17.78], [0.0, 2.85, 18.61], [2.43, 5.43, 18.87], [0.0, 8.02, 19.12], [0.0, 0.22, 19.95], [0.0, 3.3, 21.53], [2.43, 4.76, 22.36], [0.01, 7.39, 22.53], [0.0, 0.67, 22.94], [2.43, 2.13, 23.67], [2.25, 5.16, 25.31], [-0.18, 6.69, 25.8], [2.37, 9.15, 26.68], [2.37, 2.45, 26.75], [-0.22, 4.29, 27.42], [0.46, 5.42, 38.87], [3.56, 1.67, 39.06], [1.78, 6.98, 38.98], [1.01, 3.38, 39.08], [0.35, 9.05, 38.57], [3.43, 4.74, 38.58], [-0.57, 7.34, 37.83], [2.54, 2.97, 37.71], [1.73, 9.01, 37.1], [1.19, 5.02, 36.96], [1.63, 1.11, 37.32], [2.43, 6.99, 36.91], [-0.55, 2.76, 36.58], [-1.34, 5.47, 35.72], [0.56, 1.2, 35.43], [1.22, 7.05, 35.19], [1.88, 2.97, 35.21], [-1.19, 8.42, 35.23], [0.5, 5.01, 34.88], [3.53, 0.74, 34.62], [-0.45, 3.42, 33.8], [0.07, 8.45, 33.49], [1.92, 5.0, 33.35], [1.18, 1.05, 33.26], [-0.53, 6.4, 33.21], [2.48, 2.92, 33.11], [2.01, 7.98, 32.76], [3.55, 1.44, 31.84], [3.04, 6.47, 31.51], [1.2, 2.98, 31.38], [-0.54, 8.42, 31.34], [3.61, 4.39, 31.28], [0.61, 1.02, 30.97], [1.09, 6.0, 30.86], [1.98, 8.71, 29.93], [0.26, 4.3, 29.91], [1.97, 0.91, 29.26], [-1.29, 6.48, 29.44], [-0.49, 2.41, 29.3], [0.07, 8.12, 29.26], [2.05, 4.09, 28.91], [1.11, 6.68, 28.17]], "largest_force_eV_per_A": 0.013}, "notes_on_the_results": {"warnings": ["The comparison with measurements had no search of the whole zone, and took every spin–orbit shift from r²SCAN, so it doesn't test how the edges of BaMg₂Bi₂ are found here."], "why_null": "Values of electron_barrier_eV, hole_barrier_eV, interface_dipole_eV and other_endings that aren't known to be sound are left out."}, "run_times": ["structure search with the learned potential PET-MAD and D3 (72 atoms): 360 s on 16 vCPUs (AMD EPYC).", "r²SCAN+rVV10 potentials and edges of a bulk crystal in our DFT code (5 atoms): 4 s on 16 vCPUs (AMD EPYC).", "HSE06 band edges of a bulk crystal in our DFT code (5 atoms): 9 s on 16 vCPUs (AMD EPYC).", "r²SCAN+rVV10 relaxation of a slab in our DFT code, 7 runs (30 to 72 atoms): 26 to 229 s each on 16 vCPUs (AMD EPYC, Intel Xeon).", "r²SCAN+rVV10 single point of a slab in our DFT code, 7 runs (30 to 72 atoms): 57 to 267 s each on 16 vCPUs (AMD EPYC, Intel Xeon).", "HSE06 band edges of BaMg₂Bi₂, at listed points and over the zone, in our DFT code (5 atoms): 14 s on 16 vCPUs (Intel Xeon).", "HSE06 band edges of BaMg₂Bi₂ over the zone, without and with spin–orbit coupling, each started from r²SCAN, in our DFT code (5 atoms): 392 s on 16 vCPUs (Intel Xeon)."]}